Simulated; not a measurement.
{"formula": "Rb2ZrH6", "space_group": "Ama2", "property": "band gap", "method": {"name": "HSE06, without phonons or spin–orbit coupling, but for the values that name the coupling", "program": "dft", "known_error": "In our tests on crystals other than halides to which it gave 4 to 6 eV, HSE06 missed 14 measured band gaps by 0.4 eV on average, nearly always too narrow, and 28 edges of absorption by as much, either way."}, "notes": ["Coordinates of k are in the reciprocal axes of the conventional cell."], "structure": {"cell": {"a": 6.529, "b": 11.951, "c": 6.735}, "sites": [["Rb", "8c", 0.0022, 0.1632, 0], ["Zr", "4b", 0.25, 0.4635, 0.0301], ["H", "4a", 0, 0, 0.3238], ["H", "4b", 0.25, 0.3239, 0.1751], ["H", "4b", 0.25, 0.3357, 0.8409], ["H", "4b", 0.25, 0.4879, 0.3187], ["H", "8c", 0.0498, 0.0899, 0.5904]], "relaxed_in": "r²SCAN", "starting_structure": "a guess, made by putting other elements into another crystal's structure, and relaxing or resizing it with learned potentials"}, "values": {"band_gap_eV": 4.05, "gap_type": "direct", "valence_top_at": "zone-boundary point k = (0, 1, 0)", "conduction_bottom_at": "zone-boundary point k = (0, 1, 0)", "least_direct_gap_eV": 4.05, "band_gap_with_spin_orbit_eV": 4.05}, "ground_state": {"method": "r²SCAN", "program": "dft", "energy_above_hull_meV_per_atom": 0, "band_gap_eV": 3.42, "magnetic_order": "none"}, "notes_on_the_results": {"notes": ["Spin–orbit coupling doesn't change the gap in r²SCAN on this structure, and so is taken not to change HSE06's.", "The remaining notes are on the crystal's structure and ground state.", "The crystal's relaxation began in space group Cc with 18 atoms in the primitive cell, and ended within 0.03 Å of the higher symmetry of space group Ama2."]}, "run_times": {"this_property": ["HSE06 single point with band energies (18 atoms, 3×3×3 k-mesh, bands at 6 k-points): 15 s on 16 vCPUs (Intel Xeon).", "r²SCAN+SOC single point with band energies (18 atoms, 32 k-points, with a search for the band edges over many further k-points): 28 s on 16 vCPUs (Intel Xeon).", "Together these used 11 vCPU-minutes.", "Of these, the runs added for a study of the band edges with spin–orbit coupling (methods run: r²SCAN+SOC) used 7.5 vCPU-minutes.", "A calculation may also rest on runs that weren't added for it."]}}